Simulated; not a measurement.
{"material": "R3m InSe(0001) on Fm-3m Ar(111)", "family": "junctions of semiconductors and insulators", "design": {"substrate": "Ar", "film": "InSe R3m", "fit": 1}, "method": "One abrupt interface between two stoichiometric slabs in vacuum, at 0 K, with the film strained to the substrate. Indices are on the axes of each space group's standard setting. Each crystal was relaxed beforehand in r²SCAN+rVV10 in VASP. The learned potential PET-MAD ranked its faces and endings, and with D3 chose the arrangement, and but for magnetic metals and some other magnets set the film's thinning and inner displacements and each slab's far face, which DFT holds as they are. r²SCAN+rVV10 in our DFT code (PAW, 480 eV, dipole correction) relaxed up to 6 Å on each side of the interface, and the same atoms of each slab alone, for up to three pairs of endings. The values are those of the pair with the highest work of separation less the cost of its two cuts, which is the potential's less what the bare slabs gain in DFT. Band edges are those of the unstrained bulk crystals in HSE06, plus any spin–orbit shift from r²SCAN in VASP, lined up by the atoms' potentials in each slab's middle, and followed to the interface along any field there.", "check_against_measurements": {"summary": "The valence offsets were compared with published measurements on 103 pairs, whatever face was measured, and the conduction offsets on 40, many of them derived from measured gaps. They were 0.91 and 0.93 eV off (root mean square). Half of the valence offsets were within 0.38 eV, but 19 missed by over 1 eV, and the worst by 3.9 eV. Sorted afterwards, those with a face that is said to be made neutral by a partly filled plane, or with a warning of a field, did no better than predicting no change, and those with a gap of over 6 eV were about 1.2 eV off. The work and the dipole are unchecked. About a fifth of the library was added after this comparison: most of its magnets, ordered alloys and semimetals, every crystal of over 24 atoms, and those with Pr, Nd or a noble gas.", "properties": {"valence offset": {"bar": "missed, with a mean error in a change of 0.92 eV, against a bar of 0.35 and 1.76 for predicting no change", "least_change_taken_as_resolved": "0.95 eV"}, "conduction offset": {"bar": "missed, with a mean error in a change of 0.70 eV, against a bar of 0.35 and 1.42 for predicting no change", "least_change_taken_as_resolved": "0.95 eV"}}}, "known_limit": "Our DFT code often warns that a k-mesh, which is shifted off Γ, lacks the crystal's symmetry. For 107 bulk crystals with that warning, the HSE06 gaps were within 0.1 eV of VASP's. Its effect on the slabs is untested.", "warnings": ["Nothing tests how far the two crystals would react in time, or whether this interface could be grown. Other faces, endings or oxygen contents can give very different values."], "substrate": {"formula": "Ar", "space_group": "Fm-3m", "lattice_lengths_A": [5.176, 5.176, 5.176], "face": "(111)", "cells_in_the_ending": 1, "outer_planes_before_relaxing": "Ar, Ar at 3.0 Å", "hse06_gap_eV": 10.41, "r2scan_rvv10_gap_without_spin_orbit_coupling_eV": 9.53, "spin_orbit_coupling_included": false, "bare_ionisation_energy_eV": 10.9, "bare_electron_affinity_eV": 0.49}, "film": {"formula": "InSe", "space_group": "R3m", "lattice_lengths_A": [4.022, 4.022, 25.297], "face": "(0001)", "cells_in_the_ending": 1, "outer_planes_before_relaxing": "Se, In at 1.3 Å", "on_the_relaxed_bare_face": "each element's outermost atom lies at a depth of 0.0 Å for Se and 1.2 Å for In", "note": "The lattice lengths are the unstrained crystal's, and the bare levels the strained film's.", "hse06_gap_eV": 1.12, "r2scan_rvv10_gap_without_spin_orbit_coupling_eV": 0.8, "spin_orbit_coupling_included": true, "bare_ionisation_energy_eV": 5.72, "bare_electron_affinity_eV": 4.6}, "fit": "7 cells of InSe(0001) on 9 of Ar(111), with [5-4-10] along [10-1], in 104.4 Å² and 147 atoms; the film is strained by +3.2% and +3.2% in the plane and −2.1% along its normal", "values": {"valence_offset_eV": 5.23, "conduction_offset_eV": -4.06, "work_of_separation_J_per_m2": 0.11, "shortest_distance_across_A": 3.84, "interface_dipole_eV": 0.05, "alignment": "straddling (type I), with the lower conduction edge in InSe and the higher valence edge in InSe"}, "standard_errors": {}, "definitions": {"valence_offset_eV": "The film's valence edge less the substrate's.", "conduction_offset_eV": "The film's conduction edge less the substrate's.", "work_of_separation_J_per_m2": "The energy to part the interface into two relaxed slabs, with the film still strained.", "shortest_distance_across_A": "The shortest distance between an atom of the substrate and one of the film.", "interface_dipole_eV": "How far joining raises the film's levels against the substrate's, from where a common vacuum level puts them."}, "search": ["the learned potential PET-MAD, with D3's dispersion, relaxed 32 placings, and has a work of separation of 0.11 J/m² for this one", "InSe ends, before relaxing and in one cell of its face, in Se, In at 1.3 Å"], "other_endings": [], "bonding": "shortest distance across 3.84 Å (Se–Ar, the film's atom first); contacts within 1.17 times their covalent radii and 0.7 Å of both atoms' shortest: none", "structure": {"cell_A": [[10.981, 0.0, 0.0], [-5.49, 9.51, 0.0], [0.0, 0.0, 57.6]], "symbols": "Ar Ar Ar Ar Ar Ar Ar Ar Ar Ar Ar Ar Ar Ar Ar Ar Ar Ar Ar Ar Ar Ar Ar Ar Ar Ar Ar Ar Ar Ar Ar Ar Ar Ar Ar Ar Ar Ar Ar Ar Ar Ar Ar Ar Ar Ar Ar Ar Ar Ar Ar Ar Ar Ar Ar Ar Ar Ar Ar Ar Ar Ar Ar Se In In Se Se In In Se Se In In Se Se In In Se Se In In Se Se In In Se Se In In Se Se In In Se Se In In Se Se In In Se Se In In Se Se In In Se Se In In Se Se In In Se Se In In Se Se In In Se Se In In Se Se In In Se Se In In Se Se In In Se Se In In Se", "substrate_atoms": 63, "positions_from_the_learned_potential_A": [[5.46, 9.5, 6.93], [1.79, 1.04, 10.02], [0.0, 2.11, 13.16], [0.0, 0.0, 16.14], [1.83, 1.06, 19.13], [-0.06, 1.96, 22.35], [5.54, 9.37, 25.48], [9.12, 3.16, 6.93], [-0.04, 4.21, 10.02], [-1.83, 5.28, 13.16], [-1.83, 3.17, 16.14], [0.0, 4.23, 19.13], [-1.84, 5.11, 22.34], [9.01, 2.98, 25.49], [7.29, 6.33, 6.93], [-1.87, 7.38, 10.02], [-3.66, 8.45, 13.16], [7.32, 6.34, 16.14], [-1.83, 7.4, 19.13], [-3.7, 8.29, 22.32], [7.37, 6.07, 25.32], [-1.86, 9.5, 6.93], [5.45, 1.04, 10.02], [3.66, 2.11, 13.16], [-1.83, 9.51, 16.14], [5.49, 1.06, 19.13], [3.58, 1.97, 22.26], [-1.98, 9.38, 25.38], [1.8, 3.16, 6.93], [3.62, 4.21, 10.02], [1.83, 5.28, 13.16], [1.83, 3.17, 16.14], [3.66, 4.23, 19.13], [1.76, 5.15, 22.17], [1.69, 3.17, 25.27], [-0.03, 6.33, 6.93], [1.79, 7.38, 10.02], [0.0, 8.45, 13.16], [0.0, 6.34, 16.14], [1.83, 7.4, 19.13], [-0.09, 8.35, 22.32], [-0.01, 6.29, 25.35], [1.8, 9.5, 6.93], [9.11, 1.04, 10.02], [7.32, 2.11, 13.16], [1.83, 9.51, 16.14], [9.15, 1.06, 19.13], [7.3, 1.95, 22.31], [1.85, 9.34, 25.56], [5.46, 3.16, 6.93], [7.28, 4.21, 10.02], [5.49, 5.28, 13.16], [5.49, 3.17, 16.14], [7.32, 4.23, 19.13], [5.48, 5.08, 22.2], [5.35, 2.97, 25.23], [3.63, 6.33, 6.93], [5.45, 7.38, 10.02], [3.66, 8.45, 13.16], [3.66, 6.34, 16.14], [5.49, 7.4, 19.13], [3.64, 8.32, 22.26], [3.73, 6.21, 25.17], [4.54, 1.7, 50.67], [6.89, 1.25, 49.47], [6.88, 1.24, 46.67], [5.31, 5.77, 45.47], [6.88, 1.24, 42.41], [6.1, 3.5, 41.21], [6.1, 3.51, 38.42], [6.88, 1.24, 37.22], [6.1, 3.5, 34.16], [8.46, 3.05, 32.96], [2.18, 8.48, 30.17], [6.11, 3.5, 28.96], [1.4, 4.41, 50.67], [3.75, 3.96, 49.47], [3.75, 3.96, 46.67], [2.18, 8.49, 45.47], [3.75, 3.96, 42.41], [2.96, 6.22, 41.21], [2.96, 6.23, 38.42], [3.75, 3.96, 37.22], [2.96, 6.22, 34.16], [5.32, 5.77, 32.96], [4.55, 1.7, 30.17], [2.96, 6.22, 28.96], [0.61, 0.34, 50.67], [-2.52, 9.4, 49.47], [-2.53, 9.4, 46.67], [1.39, 4.41, 45.47], [-2.53, 9.39, 42.41], [2.18, 2.15, 41.21], [2.18, 2.15, 38.42], [-2.53, 9.4, 37.22], [2.18, 2.15, 34.16], [4.53, 1.69, 32.97], [-1.74, 7.13, 30.17], [2.19, 2.14, 28.97], [-1.74, 7.13, 50.67], [0.61, 6.68, 49.47], [0.61, 6.68, 46.67], [4.53, 1.7, 45.47], [0.61, 6.67, 42.41], [-0.17, 8.94, 41.21], [-0.18, 8.94, 38.42], [0.61, 6.68, 37.22], [-0.17, 8.94, 34.16], [2.18, 8.48, 32.97], [1.4, 4.41, 30.17], [-0.17, 8.94, 28.96], [8.46, 3.06, 50.67], [-0.17, 2.6, 49.47], [-0.18, 2.6, 46.67], [-1.74, 7.13, 45.47], [-0.17, 2.6, 42.41], [-0.96, 4.86, 41.21], [-0.96, 4.87, 38.42], [-0.18, 2.6, 37.22], [-0.96, 4.86, 34.16], [1.4, 4.41, 32.97], [0.61, 0.34, 30.17], [-0.96, 4.86, 28.96], [2.18, 8.49, 50.67], [4.54, 8.04, 49.47], [4.53, 8.04, 46.67], [8.45, 3.06, 45.47], [4.53, 8.03, 42.41], [9.24, 0.79, 41.21], [9.24, 0.79, 38.42], [4.53, 8.04, 37.22], [9.24, 0.79, 34.16], [0.61, 0.33, 32.97], [5.32, 5.77, 30.16], [9.24, 0.79, 28.97], [5.32, 5.77, 50.67], [7.67, 5.32, 49.47], [7.67, 5.32, 46.67], [0.61, 0.34, 45.47], [7.67, 5.32, 42.41], [-4.1, 7.58, 41.21], [-4.1, 7.58, 38.42], [7.67, 5.32, 37.22], [-4.1, 7.58, 34.16], [-1.74, 7.13, 32.97], [8.46, 3.05, 30.17], [-4.1, 7.58, 28.95]], "relaxed_positions_A": [[5.46, 9.5, 6.93], [1.79, 1.04, 10.02], [0.0, 2.11, 13.16], [0.0, 0.0, 16.14], [1.83, 1.06, 19.13], [-0.06, 1.96, 22.35], [5.54, 9.37, 25.48], [9.12, 3.16, 6.93], [-0.04, 4.21, 10.02], [-1.83, 5.28, 13.16], [-1.83, 3.17, 16.14], [0.0, 4.23, 19.13], [-1.84, 5.11, 22.34], [9.01, 2.98, 25.49], [7.29, 6.33, 6.93], [-1.87, 7.38, 10.02], [-3.66, 8.45, 13.16], [7.32, 6.34, 16.14], [-1.83, 7.4, 19.13], [-3.7, 8.29, 22.32], [7.37, 6.07, 25.32], [-1.86, 9.5, 6.93], [5.45, 1.04, 10.02], [3.66, 2.11, 13.16], [-1.83, 9.51, 16.14], [5.49, 1.06, 19.13], [3.58, 1.97, 22.26], [-1.98, 9.38, 25.38], [1.8, 3.16, 6.93], [3.62, 4.21, 10.02], [1.83, 5.28, 13.16], [1.83, 3.17, 16.14], [3.66, 4.23, 19.13], [1.76, 5.15, 22.17], [1.69, 3.17, 25.27], [-0.03, 6.33, 6.93], [1.79, 7.38, 10.02], [0.0, 8.45, 13.16], [0.0, 6.34, 16.14], [1.83, 7.4, 19.13], [-0.09, 8.35, 22.32], [-0.01, 6.29, 25.35], [1.8, 9.5, 6.93], [9.11, 1.04, 10.02], [7.32, 2.11, 13.16], [1.83, 9.51, 16.14], [9.15, 1.06, 19.13], [7.3, 1.95, 22.31], [1.85, 9.34, 25.56], [5.46, 3.16, 6.93], [7.28, 4.21, 10.02], [5.49, 5.28, 13.16], [5.49, 3.17, 16.14], [7.32, 4.23, 19.13], [5.48, 5.08, 22.2], [5.35, 2.97, 25.23], [3.63, 6.33, 6.93], [5.45, 7.38, 10.02], [3.66, 8.45, 13.16], [3.66, 6.34, 16.14], [5.49, 7.4, 19.13], [3.64, 8.32, 22.26], [3.73, 6.21, 25.17], [4.54, 1.7, 50.67], [6.89, 1.25, 49.47], [6.88, 1.24, 46.67], [5.31, 5.77, 45.47], [6.88, 1.24, 42.41], [6.1, 3.5, 41.21], [6.1, 3.51, 38.42], [6.88, 1.24, 37.22], [6.1, 3.5, 34.16], [8.46, 3.05, 32.96], [2.18, 8.48, 30.17], [6.11, 3.5, 28.96], [1.4, 4.41, 50.67], [3.75, 3.96, 49.47], [3.75, 3.96, 46.67], [2.18, 8.49, 45.47], [3.75, 3.96, 42.41], [2.96, 6.22, 41.21], [2.96, 6.23, 38.42], [3.75, 3.96, 37.22], [2.96, 6.22, 34.16], [5.32, 5.77, 32.96], [4.55, 1.7, 30.17], [2.96, 6.22, 28.96], [0.61, 0.34, 50.67], [-2.52, 9.4, 49.47], [-2.53, 9.4, 46.67], [1.39, 4.41, 45.47], [-2.53, 9.39, 42.41], [2.18, 2.15, 41.21], [2.18, 2.15, 38.42], [-2.53, 9.4, 37.22], [2.18, 2.15, 34.16], [4.53, 1.69, 32.97], [-1.74, 7.13, 30.17], [2.19, 2.14, 28.97], [-1.74, 7.13, 50.67], [0.61, 6.68, 49.47], [0.61, 6.68, 46.67], [4.53, 1.7, 45.47], [0.61, 6.67, 42.41], [-0.17, 8.94, 41.21], [-0.18, 8.94, 38.42], [0.61, 6.68, 37.22], [-0.17, 8.94, 34.16], [2.18, 8.48, 32.97], [1.4, 4.41, 30.17], [-0.17, 8.94, 28.96], [8.46, 3.06, 50.67], [-0.17, 2.6, 49.47], [-0.18, 2.6, 46.67], [-1.74, 7.13, 45.47], [-0.17, 2.6, 42.41], [-0.96, 4.86, 41.21], [-0.96, 4.87, 38.42], [-0.18, 2.6, 37.22], [-0.96, 4.86, 34.16], [1.4, 4.41, 32.97], [0.61, 0.34, 30.17], [-0.96, 4.86, 28.96], [2.18, 8.49, 50.67], [4.54, 8.04, 49.47], [4.53, 8.04, 46.67], [8.45, 3.06, 45.47], [4.53, 8.03, 42.41], [9.24, 0.79, 41.21], [9.24, 0.79, 38.42], [4.53, 8.04, 37.22], [9.24, 0.79, 34.16], [0.61, 0.33, 32.97], [5.32, 5.77, 30.16], [9.24, 0.79, 28.97], [5.32, 5.77, 50.67], [7.67, 5.32, 49.47], [7.67, 5.32, 46.67], [0.61, 0.34, 45.47], [7.67, 5.32, 42.41], [-4.1, 7.58, 41.21], [-4.1, 7.58, 38.42], [7.67, 5.32, 37.22], [-4.1, 7.58, 34.16], [-1.74, 7.13, 32.97], [8.46, 3.05, 30.17], [-4.1, 7.58, 28.95]], "largest_force_eV_per_A": 0.063}, "run_times": ["structure search with the learned potential PET-MAD and D3 (147 atoms): 321 s on 16 vCPUs (AMD EPYC).", "r²SCAN+rVV10 potentials and edges of a bulk crystal in our DFT code, 2 runs (1 to 4 atoms): 8 to 9 s each on 16 vCPUs (Intel Xeon).", "HSE06 band edges of a bulk crystal in our DFT code, 2 runs (1 to 4 atoms): 5 to 13 s each on 16 vCPUs (AMD EPYC).", "r²SCAN+rVV10 relaxation of a slab in our DFT code, 3 runs (63 to 147 atoms): 41 to 164 s each on 16 vCPUs (AMD EPYC).", "r²SCAN+rVV10 single point of a slab in our DFT code, 3 runs (63 to 147 atoms): 14 to 118 s each on 16 vCPUs (AMD EPYC)."]}